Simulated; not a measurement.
{"material": "I4/mcm TiSb₂(110) on Pnna SnWO₄(010)", "family": "metals on semiconductors and insulators", "design": {"substrate": "SnWO4", "film": "TiSb2", "fit": 1}, "method": "One abrupt interface between two stoichiometric slabs in vacuum, at 0 K, with the film strained to the substrate. Indices are on the axes of each space group's standard setting. Each crystal was relaxed beforehand in r²SCAN+rVV10 in VASP. The learned potential PET-MAD ranked its faces and endings, and with D3 chose the arrangement, and but for magnetic metals and some other magnets set the film's thinning and inner displacements and each slab's far face, which DFT holds as they are. r²SCAN+rVV10 in our DFT code (PAW, 480 eV, dipole correction) relaxed up to 6 Å on each side of the interface, and the same atoms of each slab alone, for up to three pairs of endings. The values are those of the pair with the highest work of separation less the cost of its two cuts, which is the potential's less what the bare slabs gain in DFT. Band edges are those of the unstrained bulk crystals in HSE06, plus any spin–orbit shift from r²SCAN in VASP, lined up by the atoms' potentials in each slab's middle, and followed to the interface along any field there.", "check_against_measurements": {"summary": "The barriers were compared with published measurements on 249 pairs, whatever face was measured and with a pair's two barriers related by its measured gap, and were 0.45 eV off for electrons and 0.53 for holes (root mean square), with the largest misses on wide gaps. Their differences between two substrates under one metal beat predicting none, though for electrons only narrowly without the gaps of over 5 eV, but those between two metals on one substrate didn't: they were 0.44 eV off against 0.38, though 70% of those measured at 0.2 eV or more had the right sign. The works were compared with those of 62 pairs, mostly from liquid drops on ceramics or glass and then raised by 28% (the median by which the solid metals' calculated surface energies exceed their liquids' measured surface tensions), and were 0.76 J/m² too high on average, most of all on nitrides, SiC and diamond, and their differences were worse than predicting none (1.04 against 0.54 J/m²). The dipole is unchecked. Where two metals' barriers were calculated to differ by 0.65 eV or more, the measured difference was typically a third of that, so a ranking of metals is the calculation's, and may not hold in real contacts. The 25 electron barriers that were calculated at 0.6 eV or less, with 1.5 eV or more for holes, were 0.5 eV too low on average. About a fifth of the library was added after this comparison: most of its magnets, ordered alloys and semimetals, every crystal of over 24 atoms, and those with Pr, Nd or a noble gas. Eleven electron barriers with those metals, seven of them Cr's, were then 0.77 eV off, or 0.43 without Cr on BN, which was 2.2 eV too low. Three more were stopped unfinished.", "properties": {"electron barrier": {"bar": "missed, with an error in a change of substrate of 0.63 eV, against a bar of 0.40 and 1.31 for predicting no change", "least_change_taken_as_resolved": "0.65 eV"}, "hole barrier": {"bar": "missed, with an error in a change of substrate of 0.80 eV, against a bar of 0.40 and 1.71 for predicting no change", "least_change_taken_as_resolved": "0.8 eV"}}, "failed": {"a barrier's change between two metals on one substrate": "an error of 0.44 eV, against a bar of 0.40 and 0.38 for predicting no change", "work of separation": "an error in a change of 1.04 J/m², against a bar of 0.45 and 0.54 for predicting no change"}}, "known_limit": "Against measurements of liquid metals on crystals with a gap, this method's works of separation did worse than predicting no change. They are those of ideal, clean faces, and can be many times the measured ones, above all on diamond, SiC and nitrides.", "warnings": ["Nothing tests how far the two crystals would react in time, or whether this interface could be grown. Other faces, endings or oxygen contents can give very different values."], "caution": "Some of these results are doubtful; see the notes after them.", "substrate": {"formula": "SnWO4", "space_group": "Pnna", "lattice_lengths_A": [5.564, 11.667, 4.98], "face": "(010)", "cells_in_the_ending": 1, "outer_planes_before_relaxing": "Sn, O₂ at 1.2 Å, O₂ at 2.4 Å, W₂ at 2.9 Å (the cut goes through a plane of Sn₂, and leaves it partly filled, with Sn)", "on_the_relaxed_bare_face": "each element's outermost atom lies at a depth of 0.0 Å for Sn, 0.8 Å for O and 2.5 Å for W", "hse06_gap_eV": 1.78, "r2scan_rvv10_gap_without_spin_orbit_coupling_eV": 1.25, "spin_orbit_coupling_included": true, "bare_ionisation_energy_eV": 5.54, "bare_electron_affinity_eV": 3.76}, "film": {"formula": "TiSb2", "space_group": "I4/mcm", "lattice_lengths_A": [6.677, 6.677, 5.785], "face": "(110)", "cells_in_the_ending": 1, "outer_planes_before_relaxing": "Sb, Ti₂ at 0.9 Å, Sb at 1.9 Å", "on_the_relaxed_bare_face": "each element's outermost atom lies at a depth of 0.0 Å for Sb and 1.1 Å for Ti", "note": "The lattice lengths are the unstrained crystal's, and the bare levels the strained film's.", "bare_work_function_eV": 4.61}, "fit": "2 cells of TiSb₂(110) on 2 of SnWO₄(010), with [1-1-1] along [100], in 55.4 Å² and 132 atoms; the film is strained by +3.3% and −1.8% in the plane and −0.1% along its normal", "values": {"electron_barrier_eV": 0.68, "hole_barrier_eV": 1.1, "work_of_separation_J_per_m2": 0.66, "shortest_distance_across_A": 2.89, "interface_dipole_eV": 0.17}, "standard_errors": {}, "definitions": {"electron_barrier_eV": "The substrate's conduction edge less the Fermi level.", "hole_barrier_eV": "The Fermi level less the substrate's valence edge.", "work_of_separation_J_per_m2": "The energy to part the interface into two relaxed slabs, with the film still strained.", "shortest_distance_across_A": "The shortest distance between an atom of the substrate and one of the film.", "interface_dipole_eV": "How far joining raises the film's levels against the substrate's, from where a common vacuum level puts them."}, "search": ["the learned potential PET-MAD, with D3's dispersion, relaxed 32 placings of 2 pairs of endings, and has a work of separation of 0.60 J/m² for this one", "SnWO₄ ends, before relaxing and in one cell of its face, in Sn, O₂ at 1.2 Å, O₂ at 2.4 Å, W₂ at 2.9 Å (the cut goes through a plane of Sn₂, and leaves it partly filled, with Sn)", "TiSb₂ ends, before relaxing and in one cell of its face, in Sb, Ti₂ at 0.9 Å, Sb at 1.9 Å"], "other_endings": ["in the same DFT with TiSb₂ ending in Sb₂, Sb at 1.4 Å, Ti₂ at 2.4 Å, which ranks 0.38 J/m² behind: electron barrier 0.84 eV, hole barrier 0.93 eV, dipole +0.37 eV and work of separation 0.33 J/m², with a bare work function of 4.97 eV for TiSb₂ and Sb–Sn nearest across (its joined cell's furthest atom, of Sn, moved 0.53 Å)"], "bonding": "shortest distance across 2.89 Å (Ti–Sn, the film's atom first); contacts within 1.17 times their covalent radii and 0.7 Å of both atoms' shortest: Ti–Sn 7.2 per nm² at 2.89–3.25 Å, Sb–Sn 1.8 per nm² at 3.05 Å", "structure": {"cell_A": [[0.0, 5.564, 0.0], [-9.959, 0.0, 0.0], [0.0, 0.0, 50.4]], "symbols": "Sn O O O O W W O O O O Sn Sn O O O O W W O O O O Sn Sn O O O O W W O O O O Sn Sn O O O O W W O O O O Sn Sn O O O O W W O O O O Sn Sn O O O O W W O O O O Sn Sn O O O O W W O O O O Sn Sn O O O O W W O O O O Sn Sb Sb Sb Ti Ti Sb Sb Sb Sb Ti Ti Sb Sb Sb Sb Ti Ti Sb Sb Sb Sb Ti Ti Sb Sb Sb Sb Ti Ti Sb Sb Sb Sb Ti Ti Sb", "substrate_atoms": 96, "positions_from_the_learned_potential_A": [[-1.22, 3.9, 6.75], [-4.51, 4.72, 7.65], [-0.6, 2.09, 7.6], [-2.66, 0.75, 8.73], [-2.23, 3.66, 8.69], [-1.28, 1.72, 9.27], [-3.75, 4.56, 9.31], [-5.14, 0.43, 9.84], [-9.7, 3.18, 9.87], [-2.99, 5.02, 11.0], [-2.0, 2.25, 10.94], [-1.39, 4.17, 12.17], [-3.59, 1.39, 12.17], [-2.0, 0.55, 13.38], [-2.98, 3.33, 13.38], [-0.0, 4.86, 14.53], [-4.98, 2.08, 14.53], [-3.73, 3.68, 15.08], [-1.24, 0.89, 15.08], [-2.49, 4.86, 15.64], [-2.49, 2.08, 15.64], [-0.49, 0.55, 16.78], [-4.49, 3.33, 16.78], [-1.1, 4.17, 18.0], [-3.88, 1.39, 18.0], [-4.49, 5.01, 19.22], [-0.49, 2.23, 19.22], [-2.49, 0.7, 20.36], [-2.49, 3.48, 20.36], [-1.24, 1.89, 20.92], [-3.73, 4.67, 20.92], [-4.98, 0.7, 21.47], [-0.0, 3.48, 21.47], [-2.98, 5.01, 22.62], [-2.0, 2.23, 22.62], [-1.39, 4.17, 23.83], [-3.59, 1.39, 23.83], [-1.99, 0.58, 25.06], [-2.98, 3.36, 25.09], [-9.81, 5.07, 26.16], [-5.18, 2.31, 26.16], [-3.68, 3.8, 26.77], [-1.27, 1.02, 26.76], [-2.37, 4.86, 27.33], [-2.63, 2.05, 27.32], [-0.37, 0.79, 28.39], [-4.49, 3.51, 28.43], [-4.94, 2.07, 29.7], [-6.2, 3.9, 6.75], [-9.49, 4.72, 7.65], [-5.58, 2.09, 7.6], [-7.64, 0.75, 8.73], [-7.21, 3.66, 8.69], [-6.26, 1.72, 9.27], [-8.73, 4.56, 9.31], [-0.17, 0.43, 9.84], [-4.72, 3.18, 9.87], [-7.97, 5.02, 11.0], [-6.98, 2.25, 10.94], [-6.37, 4.17, 12.17], [-8.57, 1.39, 12.17], [-6.98, 0.55, 13.38], [-7.96, 3.33, 13.38], [-4.98, 4.86, 14.53], [-9.96, 2.08, 14.53], [-8.71, 3.68, 15.08], [-6.22, 0.89, 15.08], [-7.47, 4.86, 15.64], [-7.47, 2.08, 15.64], [-5.47, 0.55, 16.78], [-9.47, 3.33, 16.78], [-6.08, 4.17, 18.0], [-8.86, 1.39, 18.0], [-9.47, 5.01, 19.22], [-5.47, 2.23, 19.22], [-7.47, 0.7, 20.36], [-7.47, 3.48, 20.36], [-6.22, 1.89, 20.92], [-8.71, 4.67, 20.92], [-9.96, 0.7, 21.47], [-4.98, 3.48, 21.47], [-7.96, 5.01, 22.62], [-6.98, 2.23, 22.62], [-6.37, 4.17, 23.83], [-8.57, 1.39, 23.83], [-6.98, 0.53, 25.01], [-7.92, 3.29, 25.09], [-4.84, 5.05, 26.14], [-0.16, 2.3, 26.17], [-8.69, 3.81, 26.73], [-6.19, 0.93, 26.67], [-7.31, 4.8, 27.28], [-7.64, 1.9, 27.41], [-5.39, 0.71, 28.32], [-9.36, 3.47, 28.42], [-8.75, 1.7, 29.25], [-2.95, 0.61, 43.65], [-1.4, 3.26, 43.65], [-4.7, 3.33, 42.35], [-4.67, 0.54, 41.31], [-2.18, 4.71, 41.28], [-2.18, 1.93, 40.45], [-5.42, 2.04, 38.96], [-3.92, 4.59, 38.96], [-2.18, 1.93, 37.52], [-2.18, 4.71, 36.61], [-4.67, 0.54, 36.58], [-4.68, 3.33, 35.71], [-2.88, 0.66, 34.28], [-1.43, 3.19, 34.25], [-4.67, 3.39, 32.77], [-4.67, 0.58, 32.05], [-2.17, 4.7, 31.97], [-2.15, 1.87, 30.97], [-7.93, 3.39, 43.65], [-6.38, 0.47, 43.65], [-9.68, 0.55, 42.35], [-9.65, 3.32, 41.31], [-7.16, 1.93, 41.28], [-7.16, 4.71, 40.45], [-0.44, 4.82, 38.96], [-8.9, 1.81, 38.96], [-7.16, 4.71, 37.52], [-7.16, 1.93, 36.61], [-9.65, 3.32, 36.58], [-9.63, 0.53, 35.68], [-7.9, 3.43, 34.24], [-6.48, 0.44, 34.25], [-9.67, 0.49, 32.65], [-9.61, 3.29, 31.94], [-7.18, 1.9, 31.8], [-7.11, 4.64, 30.93]], "relaxed_positions_A": [[-1.22, 3.9, 6.75], [-4.51, 4.72, 7.65], [-0.6, 2.09, 7.6], [-2.66, 0.75, 8.73], [-2.23, 3.66, 8.69], [-1.28, 1.72, 9.27], [-3.75, 4.56, 9.31], [-5.14, 0.43, 9.84], [-9.7, 3.18, 9.87], [-2.99, 5.02, 11.0], [-2.0, 2.25, 10.94], [-1.39, 4.17, 12.17], [-3.59, 1.39, 12.17], [-2.0, 0.55, 13.38], [-2.98, 3.33, 13.38], [-0.0, 4.86, 14.53], [-4.98, 2.08, 14.53], [-3.73, 3.68, 15.08], [-1.24, 0.89, 15.08], [-2.49, 4.86, 15.64], [-2.49, 2.08, 15.64], [-0.49, 0.55, 16.78], [-4.49, 3.33, 16.78], [-1.1, 4.17, 18.0], [-3.88, 1.39, 18.0], [-4.49, 5.01, 19.22], [-0.49, 2.23, 19.22], [-2.49, 0.7, 20.36], [-2.49, 3.48, 20.36], [-1.24, 1.89, 20.92], [-3.73, 4.67, 20.92], [-4.98, 0.7, 21.47], [-0.0, 3.48, 21.47], [-2.98, 5.01, 22.62], [-2.0, 2.23, 22.62], [-1.39, 4.17, 23.83], [-3.59, 1.39, 23.83], [-1.99, 0.56, 25.04], [-2.98, 3.35, 25.07], [-9.8, 5.07, 26.15], [-5.19, 2.31, 26.15], [-3.67, 3.79, 26.76], [-1.26, 1.02, 26.74], [-2.36, 4.85, 27.32], [-2.63, 2.04, 27.3], [-0.38, 0.78, 28.37], [-4.49, 3.53, 28.4], [-5.11, 2.16, 29.71], [-6.2, 3.9, 6.75], [-9.49, 4.72, 7.65], [-5.58, 2.09, 7.6], [-7.64, 0.75, 8.73], [-7.21, 3.66, 8.69], [-6.26, 1.72, 9.27], [-8.73, 4.56, 9.31], [-0.17, 0.43, 9.84], [-4.72, 3.18, 9.87], [-7.97, 5.02, 11.0], [-6.98, 2.25, 10.94], [-6.37, 4.17, 12.17], [-8.57, 1.39, 12.17], [-6.98, 0.55, 13.38], [-7.96, 3.33, 13.38], [-4.98, 4.86, 14.53], [-9.96, 2.08, 14.53], [-8.71, 3.68, 15.08], [-6.22, 0.89, 15.08], [-7.47, 4.86, 15.64], [-7.47, 2.08, 15.64], [-5.47, 0.55, 16.78], [-9.47, 3.33, 16.78], [-6.08, 4.17, 18.0], [-8.86, 1.39, 18.0], [-9.47, 5.01, 19.22], [-5.47, 2.23, 19.22], [-7.47, 0.7, 20.36], [-7.47, 3.48, 20.36], [-6.22, 1.89, 20.92], [-8.71, 4.67, 20.92], [-9.96, 0.7, 21.47], [-4.98, 3.48, 21.47], [-7.96, 5.01, 22.62], [-6.98, 2.23, 22.62], [-6.37, 4.17, 23.83], [-8.57, 1.39, 23.83], [-6.99, 0.52, 25.0], [-7.91, 3.27, 25.08], [-4.84, 5.06, 26.14], [-0.17, 2.3, 26.14], [-8.69, 3.8, 26.72], [-6.18, 0.92, 26.67], [-7.31, 4.78, 27.28], [-7.65, 1.88, 27.38], [-5.42, 0.73, 28.34], [-9.36, 3.45, 28.41], [-8.75, 1.68, 29.23], [-3.02, 0.56, 43.6], [-1.47, 3.2, 43.6], [-4.77, 3.28, 42.29], [-4.74, 0.49, 41.25], [-2.25, 4.65, 41.22], [-2.25, 1.88, 40.4], [-5.49, 1.99, 38.91], [-3.99, 4.54, 38.91], [-2.25, 1.87, 37.47], [-2.25, 4.66, 36.56], [-4.74, 0.48, 36.53], [-4.75, 3.27, 35.68], [-2.92, 0.59, 34.24], [-1.53, 3.14, 34.2], [-4.71, 3.33, 32.75], [-4.71, 0.52, 32.05], [-2.25, 4.65, 31.89], [-2.29, 1.8, 30.83], [-8.0, 3.34, 43.6], [-6.45, 0.42, 43.6], [-9.75, 0.49, 42.29], [-9.72, 3.27, 41.25], [-7.23, 1.87, 41.22], [-7.23, 4.66, 40.4], [-0.51, 4.77, 38.91], [-8.97, 1.76, 38.91], [-7.23, 4.66, 37.47], [-7.23, 1.88, 36.56], [-9.72, 3.26, 36.53], [-9.7, 0.47, 35.6], [-7.96, 3.37, 34.18], [-6.56, 0.39, 34.2], [-9.73, 0.43, 32.57], [-9.68, 3.23, 31.92], [-7.24, 1.84, 31.69], [-7.06, 4.61, 30.87]], "largest_force_eV_per_A": 0.106}, "notes_on_the_results": {"warnings": ["SnWO₄'s bare levels, and so the dipole, are those of its partly filled plane, and may be far from a real surface's. So may the line-up, where the crystals hardly bond.", "The joined cell has rearranged, moving an atom of Sn in SnWO₄ by 1.5 Å, and another search could end elsewhere."]}, "run_times": ["structure search with the learned potential PET-MAD and D3 (132 atoms): 450 s on 16 vCPUs (AMD EPYC).", "r²SCAN+rVV10 potentials and edges of a bulk crystal in our DFT code (24 atoms): 9 s on 16 vCPUs (AMD EPYC).", "HSE06 band edges of a bulk crystal in our DFT code (24 atoms): 11 s on 60 vCPUs (AMD EPYC).", "r²SCAN+rVV10 relaxation of a slab in our DFT code, 5 runs (36 to 132 atoms): 90 to 1,446 s each on 16 vCPUs (AMD EPYC, Intel Xeon).", "r²SCAN+rVV10 single point of a slab in our DFT code, 5 runs (36 to 132 atoms): 49 to 647 s each on 16 vCPUs (AMD EPYC, Intel Xeon)."]}